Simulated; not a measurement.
{"formula": "Ba3CaRh2O9", "space_group": "C2/c", "property": "orbital make-up of the electronic states", "method": {"name": "r²SCAN, with Löwdin's projections of the states", "program": "our DFT code", "known_error": "In our tests on 61 crystals, our DFT code and VASP agreed within 0.05 eV on a centre and 1 point on a share nine times in ten, but another choice of orbitals often changes a share by 10 to 60% of itself, and typically moves a centre by 0.1 eV, or by 0.3 for an early metal's d and 0.7 for a metal's p."}, "notes": ["Our DFT code projects the states on free atoms' orbitals, made orthogonal by Löwdin's method, and our own script averages over energy, so counts and shares are approximate.", "A shell's centre is the mean energy of the middle 80% of its filled states, over all its element's atoms, and its marks are the means around their 10% and 90% points. Its count includes its share of the bonds, so a formally empty shell has one too.", "What a shell has below the lowest energy that is counted, as in the 2s bands of N, O and F, is left out, so its count can be short.", "Energies are from the Fermi level, and states are counted down to −12 eV, or −17 for Ba 5p. A shell may have gaps between its marks, so its centre is a mean and needn't be a level. Weight in a distant band can pull a mark far out, and the centre too.", "Densities of states are of both spins, and are converged to about 5%, except beside narrow peaks and in dips. Those at the Fermi level are averaged over about 0.1 eV, so beside a steep edge they take in its tail.", "The rest of the states lies in shells that aren't named, such as most elements' outer s, or in no orbital, as between the atoms. Most metals' empty p shells aren't projected on, so their neighbours' counts and shares take in part of that weight.", "The empty d shells of Ba and Ca are projected on for the shares, and not for the counts.", "The d shells of Ba and Ca are wide enough to take in part of the neighbours' states, so their weight at the Fermi level can be too high.", "These states are calculated without spin–orbit coupling, which would split Ba 5p.", "The remaining notes are on the crystal's structure and ground state.", "Without a U, r²SCAN can turn an insulating oxide or halide with moments into a metal.", "r²SCAN can give a metal moments that are too large, or that the real one lacks, and can choose the wrong order."], "caution": "The crystal's structure or ground state is in some doubt; see the notes after the results.", "values": {"filled_shells": {"Ba 5p": {"electrons_per_atom": 5.9, "centre_eV": -11.69, "lower_mark_eV": -11.9, "upper_mark_eV": -11.1}, "Rh 4d": {"electrons_per_atom": 6.7, "centre_eV": -4.46, "lower_mark_eV": -6.3, "upper_mark_eV": -0.6}, "O 2p": {"electrons_per_atom": 5.1, "centre_eV": -2.92, "lower_mark_eV": -5.7, "upper_mark_eV": -1.1}}, "states_at_the_fermi_level_per_eV_per_atom": 0.32, "mean_states_per_eV_per_atom_in_ranges_from_the_fermi_level": {"−1.5 to 0 eV": 0.5, "−0.3 to 0 eV": 0.31, "0 to 0.3 eV": 0.33, "0 to 1.5 eV": 0.18}, "shares_at_the_fermi_level_percent": {"O 2p": 47, "Rh 4d": 46, "Ba 5d": 4, "Ca 3d": 1, "the rest": 3}, "states_at_the_fermi_level_per_eV_per_atom_of_its_element": {"Ba 5d": 0.059, "Ca 3d": 0.049, "Rh 4d": 1.12, "O 2p": 0.25}}, "structure": {"cell": {"a": 5.895, "b": 10.191, "c": 14.636, "beta": 91.43}, "sites": [["Ba", "4e", 0, 0.0027, 0.25], ["Ba", "8f", 0.0059, 0.3329, 0.5906], ["Ca", "4a", 0, 0, 0], ["Rh", "8f", 0.0117, 0.334, 0.1587], ["O", "4e", 0, 0.4834, 0.25], ["O", "8f", 0.0222, 0.1775, 0.0887], ["O", "8f", 0.2103, 0.4109, 0.4204], ["O", "8f", 0.223, 0.2599, 0.2572], ["O", "8f", 0.256, 0.4111, 0.0959]], "relaxed_in": "r²SCAN", "starting_structure": "a guess, made by putting other elements into another crystal's structure, and relaxing or resizing it with learned potentials"}, "ground_state": {"method": "r²SCAN", "program": "our DFT code", "energy_above_hull_meV_per_atom": 0, "magnetic_order": "ferromagnetic", "kind_of_order_is_decided_in_this_method": false}, "notes_on_the_results": {"notes": ["Within 1.5 eV of the Fermi level the density of states, per eV and atom and averaged over about 0.1 eV, is highest (0.81) at the lower end of that range. Within 1.5 eV of the Fermi level it is lowest (0.000) at the upper end of that range.", "The remaining notes are on the crystal's structure and ground state.", "Learned potentials relaxed some other structures of this formula and put them higher, and DFT didn't calculate them, so one may still be lower.", "The magnetic order is undecided, since the lowest states are too close to rank with confidence.", "The ground state leaves out spin–orbit coupling, which is strong on Rh, and can change or remove the moments, and with them the order and any gap."]}, "run_times": {"this_property": ["Our DFT code, r²SCAN single point with density of states, 2 runs (30 atoms, 147 k-points, 845-point k-mesh for the density of states, spin-polarised): 8.7 to 10 min each on 16 vCPUs (AMD EPYC).", "Of these, the runs added for the analysis of the shells (methods run: r²SCAN) used 2.8 vCPU-hours.", "Of these, the runs added for the analysis of the Fermi level (methods run: r²SCAN) used 2.3 vCPU-hours.", "A calculation may also rest on runs that weren't added for it."]}}